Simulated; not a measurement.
{"formula": "Sr2C3", "space_group": "Fdd2", "property": "surface energy and band edges", "of": {"face": "(1 1 1)", "terminations": ["Sr, with C at 1.05 Å beneath it as cut", "Sr, with Sr at 0.48 Å and C at 0.86 Å beneath it as cut"]}, "method": {"name": "r²SCAN on a slab", "program": "dft"}, "notes": ["The cut parts a slightly buckled plane of atoms, and a face that ends in the whole plane can have very different values.", "The cut breaks 17.8 Sr–C (2.73 to 2.81 Å) bonds per nm², for the two new faces together.", "The slab's two sides differ, so its energy and stress are their means, and any pair of numbers is in the order of the terminations.", "The slab is bare and stoichiometric. A learned potential (PET-OMat) chose its cut and starting positions, from which r²SCAN relaxed it, with its middle held.", "The remaining notes are on the crystal's structure and ground state.", "The gap in r²SCAN is typically 20 to 30% too narrow, by our tests."], "caution": "Some of these results are doubtful; see the notes after them.", "structure": {"cell": {"a": 10.447, "b": 17.592, "c": 4.109}, "sites": [["Sr", "16b", 0.1092, 0.1886, 0], ["C", "8a", 0, 0, 0.2448], ["C", "16b", 0.1037, 0.0438, 0.2431]], "relaxed_in": "r²SCAN", "starting_structure": "a guess, made by putting other elements into another crystal's structure, and relaxing or resizing it with learned potentials", "slab": {"atoms": 50, "thickness_A": 18.7, "surface_cell": {"a": 5.61, "b": 9.03, "gamma": 85.2}}}, "values": {"mean_surface_energy_J_per_m2": null, "ionisation_energy_eV": null, "electron_affinity_eV": null}, "ground_state": {"method": "r²SCAN", "program": "dft", "energy_above_hull_meV_per_atom": 22, "magnetic_order": "none"}, "notes_on_the_results": {"notes": ["More than 3.5 Å below the face, neighbouring atoms move 0.6 Å against each other as the slab relaxes, so it may no longer be a piece of this crystal. So its figures are unreliable, and none is given as a value.", "The remaining notes are on the crystal's structure and ground state.", "The crystal lies 22 meV per atom above another structure of this formula, one from our own calculations in space group C2/m."], "on_the_method": {"known_error": "None applies, since it gives no value."}}, "run_times": {"this_property": ["The learned potential PET-OMat, first guess at the structure, which DFT may not use (10 atoms): 7 s on 4 vCPUs (Intel Xeon).", "The learned potential PET-OMat, screening and relaxations of candidate slabs, 3 runs (at most 128 atoms): from 1.7 min (1 face) to 13 min (14 faces) on 16 vCPUs (AMD EPYC), summing to 17 min.", "r²SCAN relaxation in a fixed cell, 11 runs (cell with vacuum): from 13 s (30 atoms, 12 k-points, 7 steps) to 4.4 min (50 atoms, 12 k-points, 7 steps) on 16 vCPUs, summing to 14 min.", "r²SCAN single point, 6 runs: from 11 s (20 atoms, 9 k-points, cell with vacuum) to 26 s (10 atoms, 180 k-points) on 4 vCPUs (Intel Xeon), summing to 1.8 min.", "r²SCAN single point, 15 runs: from 9 s (30 atoms, 15 k-points, cell with vacuum) to 7.2 min (100 atoms, 30 k-points, cell with vacuum) on 16 vCPUs, summing to 22 min.", "r²SCAN single point with band energies, 4 runs (cell with vacuum): from 23 s (30 atoms, 20 k-points, bands at 46 k-points) to 13 min (100 atoms, 30 k-points, bands at 14 k-points) on 16 vCPUs, summing to 19 min.", "r²SCAN single point with band energies, 2 runs (10 atoms, bands at 1 k-point): 7 s (40 k-points) and 11 s (120 k-points) on 4 vCPUs (Intel Xeon).", "HSE06 single point with band energies (10 atoms, 120 k-points, bands at 3 k-points): 33 s on 16 vCPUs (AMD EPYC).", "HSE06 single point, 2 runs (cell with vacuum): 10 s (20 atoms, 9 k-points) and 85 s (30 atoms, 15 k-points) on 16 vCPUs.", "Together these used 20 vCPU-hours.", "These runs were for 4 cuts of its faces together."]}}